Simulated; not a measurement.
{"formula": "Zr2V2Ru", "space_group": "I4/mmm", "property": "Bader charges", "method": {"name": "r²SCAN, with Bader's analysis of the density", "program": "our DFT code", "known_error": "In our tests on over 100 crystals, our DFT code's and VASP's mean charges of an element differed by 0.01 e in the median, and by about 0.3 e at most, in perchlorates, where our DFT code's match a calculation with all the electrons."}, "notes": ["A Bader charge is not an oxidation state: in a salt it's usually smaller, and in an alloy it also counts how the atoms share the space.", "Our own script averages the atoms' charges, and gives any maximum of the density on a bond between two like atoms of a non-metal or metalloid to those atoms.", "Electrons between the atoms, as in an electride, count as an atom's unless the density has a maximum there.", "The remaining notes are on the crystal's structure and ground state.", "A non-collinear magnetic order, of which none was calculated, may be lower.", "r²SCAN can give a metal moments that are too large, or that the real one lacks, and can choose the wrong order.", "r²SCAN's large moments on V made several metals' volumes over 5% too large in our tests."], "caution": "The crystal's structure or ground state is in some doubt; see the notes after the results.", "values": {"mean_charges_e": {"Zr": 1.18, "V": -0.28, "Ru": -1.78}, "mean_basin_volumes_Å3": {"Zr": 15.0, "V": 16.7, "Ru": 22.9}}, "structure": {"cell": {"a": 3.253, "c": 16.305}, "sites": [["Zr", "4e", 0, 0, 0.4003], ["V", "4e", 0, 0, 0.2099], ["Ru", "2a", 0, 0, 0]], "relaxed_in": "r²SCAN", "starting_structure": "a guess, made by putting other elements into a known structure and scaling its cell"}, "ground_state": {"method": "r²SCAN", "program": "our DFT code", "energy_above_hull_meV_per_atom": 66, "magnetic_order": "antiferromagnetic"}, "notes_on_the_results": {"notes": ["The remaining notes are on the crystal's structure and ground state.", "In its magnetic order, a distortion strains the crystal by up to 0.4% and shifts atoms by up to 0.03 Å, which is averaged out in the structure that is given."]}, "run_times": {"this_property": ["Our DFT code, r²SCAN single point with Bader charges (20 atoms, 288 k-points, spin-polarised): 37 s on 16 vCPUs (AMD EPYC)."]}}